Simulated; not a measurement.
{"solid": "Ir2Zn11", "about": "A crystal that was tested as a rival to conductors in their atomic layer deposition. It may be unstable, or no solid at these temperatures. It was relaxed from a database's structure, with no shaking. No other forms were searched, so this needn't be the lowest or the usual one.", "method": "Plane-wave PAW DFT, with no Hubbard U or spin–orbit coupling. rev-vdW-DF2 made the structures, and the other functionals are single points on those. Each energy had a search for lower electronic states, and is extrapolated to no smearing. optB88-vdW is close kin to rev-vdW-DF2, so their agreement shows little, and RPBE has no dispersion, which leaves layered and molecular crystals strained or unbound. Every functional's thermal terms come from rev-vdW-DF2's harmonic phonons (by phonopy), at a fixed volume, with no electronic, magnetic or configurational entropy. Melting, sublimation and other changes of phase are ignored.", "lab_check": "This sort of solid hasn't been checked against measurements here.", "formation_in_eV_an_atom": {"from": "solid Ir and solid Zn", "static_energy": {"rev-vdW-DF2": -0.18, "r²SCAN+rVV10": -0.221, "optB88-vdW": -0.183, "RPBE": -0.183}, "agreement_on_that": "The methods agree on the sign, and range over 0.04 eV an atom, or 21% of their mean.", "enthalpy_at_298_K": {"rev-vdW-DF2": -0.18, "r²SCAN+rVV10": -0.221, "optB88-vdW": -0.183, "RPBE": -0.183}, "free_energy_at_200_°C": {"rev-vdW-DF2": -0.168, "r²SCAN+rVV10": -0.208, "optB88-vdW": -0.171, "RPBE": -0.171}, "free_energy_at_300_°C": {"rev-vdW-DF2": -0.165, "r²SCAN+rVV10": -0.206, "optB88-vdW": -0.168, "RPBE": -0.168}, "free_energy_at_400_°C": {"rev-vdW-DF2": -0.162, "r²SCAN+rVV10": -0.203, "optB88-vdW": -0.166, "RPBE": -0.166}}, "in_rev-vdW-DF2": {"space_group": "I-43m (217)", "volume_in_Å³_an_atom": 14.46, "shortest_distances_in_Å": {"Ir–Zn": 2.596, "Zn–Zn": 2.592}, "structure": {"cell": {"a_Å": 7.876, "b_Å": 7.876, "c_Å": 7.876, "alpha": 109.471, "beta": 109.471, "gamma": 109.471}, "fractional_positions": "Zn 0.3844 0.7348 0.7348; Zn 0.3504 0.3504 0.6156; Zn 0.3504 0.6156 0.3504; Zn 0.2652 0.0000 0.6496; Zn 0.2112 0.2112 0.2112; Zn 0.0000 0.7888 0.0000; Zn 0.0000 0.0000 0.7888; Zn 0.7888 0.0000 0.0000; Zn 0.3575 0.0000 0.3575; Zn 0.6425 0.6425 0.0000; Zn 0.3575 0.3575 0.0000; Zn 0.0000 0.3575 0.3575; Zn 0.0000 0.6425 0.6425; Zn 0.6425 0.0000 0.6425; Zn 0.6156 0.3504 0.3504; Zn 0.0000 0.6496 0.2652; Zn 0.0000 0.2652 0.6496; Zn 0.6496 0.0000 0.2652; Zn 0.7348 0.3844 0.7348; Zn 0.7348 0.7348 0.3844; Zn 0.6496 0.2652 0.0000; Zn 0.2652 0.6496 0.0000; Ir 0.3465 0.0000 0.0000; Ir 0.0000 0.0000 0.3465; Ir 0.0000 0.3465 0.0000; Ir 0.6535 0.6535 0.6535"}, "phonons": {"atoms_in_the_supercell": 52, "highest_in_cm⁻¹_with_no_LO–TO_splitting": 236, "zero_point_energy_in_eV_an_atom": 0.024, "entropy_at_298_K_in_J/K_a_mole_of_formula_units": 512.7}}, "run_times": ["rev-vdW-DF2 relaxation of a crystal (26 atoms): 12 s on 16 vCPUs (AMD EPYC).", "rev-vdW-DF2 single point, with a search for lower electronic states (26 atoms): 24 s on 16 vCPUs (AMD EPYC).", "r²SCAN+rVV10 single point, with a search for lower electronic states (26 atoms): 68 s on 16 vCPUs (AMD EPYC).", "optB88-vdW single point, with a search for lower electronic states (26 atoms): 34 s on 16 vCPUs (AMD EPYC).", "RPBE single point, with a search for lower electronic states (26 atoms): 22 s on 16 vCPUs (AMD EPYC).", "rev-vdW-DF2 forces for phonopy's finite displacements, in the DFT code (52 atoms): 225 s on 16 vCPUs (AMD EPYC)."]}